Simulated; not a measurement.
{"series": "Adsorption of light diatomic gases on bare bixbyite In₂O₃(111)", "what_changes": "the molecule", "about": "These values are gathered from the members' own records, and the series may have further members that aren't given here. A pair of members is compared in the methods that have both. The methods disagree on it if two put it in opposite orders, each by more than any stated margin, and it's otherwise too close to tell if one is within that margin. Signs are counted likewise. A percentage is null where the mean size is within the margin. Agreement between methods doesn't show that they're right.", "quantities": [{"quantity": "adsorption energy, in eV", "methods_and_checks": ["Plane-wave PAW DFT, with one adsorbate in a periodic slab's cell. A learned potential proposed the poses, r²SCAN+rVV10 relaxed the best, and the other functionals took its lowest structure, which they relaxed again on metals and left as it was elsewhere, so another form may be lower in them. Each value is for the lowest structure found in which the adsorbate stays whole, counted from the clean slab and the free adsorbate, and is negative for binding. A member that reacted in every start, or in effect in its lowest structure, is missing. Reactions weren't searched for and no barrier was calculated, so a member with no remark on a lower product may be only metastable too. Members can also differ in their cell, as each one's coverage shows, and unlike surfaces in their slab's thickness and in how fully they're ended."], "members": [{"member": "H2", "note": "0.6 per nm²; no bond to the surface", "r²SCAN+rVV10": -0.14, "rev-vdW-DF2": -0.1, "RPBE-D3": -0.12, "HSE06-D3": -0.14, "ωB97M-V": -0.15}, {"member": "N2", "note": "0.6 per nm²; no bond to the surface", "r²SCAN+rVV10": -0.24, "rev-vdW-DF2": -0.17, "RPBE-D3": -0.18, "HSE06-D3": -0.23, "ωB97M-V": -0.24}, {"member": "NO", "note": "0.6 per nm²; N bonded to the surface's O at 1.29 Å; on a denser k-mesh than usual; this state may have a partly filled band, so its energy may depend more than usual on the coverage; its class is unchecked against measurements; its own record has a doubt", "r²SCAN+rVV10": -0.81, "rev-vdW-DF2": -1.05, "RPBE-D3": -0.68}, {"member": "O2", "note": "0.6 per nm²; no bond to the surface; its class is unchecked against measurements", "r²SCAN+rVV10": -0.27, "rev-vdW-DF2": -0.17, "RPBE-D3": -0.14, "HSE06-D3": -0.16, "ωB97M-V": -0.22}], "agreement": {"margin": 0.05, "all methods": {"on_each_member's_sign": {"agree": 4, "disagree": 0}, "on_each_pair's_order": {"agree": 4, "disagree": 0, "too_close_to_tell": 2}}, "rev-vdW-DF2 against r²SCAN+rVV10": {"on_each_member's_sign": {"agree": 4, "disagree": 0}, "on_each_pair's_order": {"agree": 5, "disagree": 0, "too_close_to_tell": 1}, "mean_difference": -0.0075, "mean_absolute_difference_as_percent_of_the_mean_size": 30.8, "mean_absolute_difference_in_changes_between_members_as_percent_of_their_mean_size": 51.5}, "RPBE-D3 against r²SCAN+rVV10": {"on_each_member's_sign": {"agree": 4, "disagree": 0}, "on_each_pair's_order": {"agree": 4, "disagree": 0, "too_close_to_tell": 2}, "mean_difference": 0.085, "mean_absolute_difference_as_percent_of_the_mean_size": 23.3, "mean_absolute_difference_in_changes_between_members_as_percent_of_their_mean_size": 19.6}, "HSE06-D3 against r²SCAN+rVV10": {"on_each_member's_sign": {"agree": 3, "disagree": 0}, "on_each_pair's_order": {"agree": 1, "disagree": 0, "too_close_to_tell": 2}, "mean_difference": 0.04, "mean_absolute_difference_as_percent_of_the_mean_size": 18.5, "mean_absolute_difference_in_changes_between_members_as_percent_of_their_mean_size": 84.6}, "ωB97M-V against r²SCAN+rVV10": {"on_each_member's_sign": {"agree": 3, "disagree": 0}, "on_each_pair's_order": {"agree": 2, "disagree": 0, "too_close_to_tell": 1}, "mean_difference": 0.0133, "mean_absolute_difference_as_percent_of_the_mean_size": 9.2, "mean_absolute_difference_in_changes_between_members_as_percent_of_their_mean_size": 46.2}}}]}